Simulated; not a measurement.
{"material": "Pm-3m TiIr₃(100) on Pnma MoO₃(100)", "family": "metals on semiconductors and insulators", "design": {"substrate": "MoO3", "film": "TiIr3", "fit": 1}, "method": "One abrupt interface between two stoichiometric slabs in vacuum, at 0 K, with the film strained to the substrate. Indices are on the axes of each space group's standard setting. Each crystal was relaxed beforehand in r²SCAN+rVV10 in VASP. The learned potential PET-MAD ranked its faces and endings, and with D3 chose the arrangement, and but for magnetic metals and some other magnets set the film's thinning and inner displacements and each slab's far face, which DFT holds as they are. r²SCAN+rVV10 in our DFT code (PAW, 480 eV, dipole correction) relaxed up to 6 Å on each side of the interface, and the same atoms of each slab alone, for up to three pairs of endings. The values are those of the pair with the highest work of separation less the cost of its two cuts, which is the potential's less what the bare slabs gain in DFT. Band edges are those of the unstrained bulk crystals in HSE06, plus any spin–orbit shift from r²SCAN in VASP, lined up by the atoms' potentials in each slab's middle, and followed to the interface along any field there.", "check_against_measurements": {"summary": "The barriers were compared with published measurements on 249 pairs, whatever face was measured and with a pair's two barriers related by its measured gap, and were 0.45 eV off for electrons and 0.53 for holes (root mean square), with the largest misses on wide gaps. Their differences between two substrates under one metal beat predicting none, though for electrons only narrowly without the gaps of over 5 eV, but those between two metals on one substrate didn't: they were 0.44 eV off against 0.38, though 70% of those measured at 0.2 eV or more had the right sign. The works were compared with those of 62 pairs, mostly from liquid drops on ceramics or glass and then raised by 28% (the median by which the solid metals' calculated surface energies exceed their liquids' measured surface tensions), and were 0.76 J/m² too high on average, most of all on nitrides, SiC and diamond, and their differences were worse than predicting none (1.04 against 0.54 J/m²). The dipole is unchecked. Where two metals' barriers were calculated to differ by 0.65 eV or more, the measured difference was typically a third of that, so a ranking of metals is the calculation's, and may not hold in real contacts. The 25 electron barriers that were calculated at 0.6 eV or less, with 1.5 eV or more for holes, were 0.5 eV too low on average. About a fifth of the library was added after this comparison: most of its magnets, ordered alloys and semimetals, every crystal of over 24 atoms, and those with Pr, Nd or a noble gas. Eleven electron barriers with those metals, seven of them Cr's, were then 0.77 eV off, or 0.43 without Cr on BN, which was 2.2 eV too low. Three more were stopped unfinished.", "properties": {"electron barrier": {"bar": "missed, with an error in a change of substrate of 0.63 eV, against a bar of 0.40 and 1.31 for predicting no change", "least_change_taken_as_resolved": "0.65 eV"}, "hole barrier": {"bar": "missed, with an error in a change of substrate of 0.80 eV, against a bar of 0.40 and 1.71 for predicting no change", "least_change_taken_as_resolved": "0.8 eV"}}, "failed": {"a barrier's change between two metals on one substrate": "an error of 0.44 eV, against a bar of 0.40 and 0.38 for predicting no change", "work of separation": "an error in a change of 1.04 J/m², against a bar of 0.45 and 0.54 for predicting no change"}}, "known_limit": "Against measurements of liquid metals on crystals with a gap, this method's works of separation did worse than predicting no change. They are those of ideal, clean faces, and can be many times the measured ones, above all on diamond, SiC and nitrides.", "warnings": ["Nothing tests how far the two crystals would react in time, or whether this interface could be grown. Other faces, endings or oxygen contents can give very different values."], "caution": "Some of these results are doubtful; see the notes after them.", "substrate": {"formula": "MoO3", "space_group": "Pnma", "lattice_lengths_A": [13.616, 3.687, 3.901], "face": "(100)", "cells_in_the_ending": 1, "outer_planes_before_relaxing": "O, MoO at 1.8 Å, O at 2.2 Å", "on_the_relaxed_bare_face": "each element's outermost atom lies at a depth of 0.0 Å for O and 1.7 Å for Mo", "hse06_gap_eV": 3.2, "r2scan_rvv10_gap_without_spin_orbit_coupling_eV": 2.25, "spin_orbit_coupling_included": true, "bare_ionisation_energy_eV": 9.56, "bare_electron_affinity_eV": 6.36}, "film": {"formula": "TiIr3", "space_group": "Pm-3m", "lattice_lengths_A": [3.841, 3.841, 3.841], "face": "(100)", "cells_in_the_ending": 1, "outer_planes_before_relaxing": "TiIr, Ir₂ at 1.9 Å", "on_the_relaxed_bare_face": "each element's outermost atom lies at a depth of 0.0 Å for Ir and 0.1 Å for Ti", "note": "The lattice lengths are the unstrained crystal's, and the bare levels the strained film's.", "bare_work_function_eV": 5.18}, "fit": "1 cell of TiIr₃(100) on 1 of MoO₃(100), with [001] along [010], in 14.4 Å² and 36 atoms; the film is strained by +1.6% and −4.0% in the plane and +1.2% along its normal", "values": {"electron_barrier_eV": 0.27, "hole_barrier_eV": 2.93, "work_of_separation_J_per_m2": 2.21, "shortest_distance_across_A": 2.14, "interface_dipole_eV": -1.45}, "standard_errors": {"electron_barrier_eV": 0.2, "hole_barrier_eV": 0.2, "interface_dipole_eV": 0.2}, "definitions": {"electron_barrier_eV": "The substrate's conduction edge less the Fermi level.", "hole_barrier_eV": "The Fermi level less the substrate's valence edge.", "work_of_separation_J_per_m2": "The energy to part the interface into two relaxed slabs, with the film still strained.", "shortest_distance_across_A": "The shortest distance between an atom of the substrate and one of the film.", "interface_dipole_eV": "How far joining raises the film's levels against the substrate's, from where a common vacuum level puts them.", "standard_errors": "Rough allowances for tied endings, a field in a slab, charge in r²SCAN's bands or a semimetal's gap on the k-mesh. They aren't statistical, and leave out the method's own error."}, "search": ["the learned potential PET-MAD, with D3's dispersion, relaxed 32 placings of 2 pairs of endings, and has a work of separation of 2.09 J/m² for this one", "MoO₃ ends, before relaxing and in one cell of its face, in O, MoO at 1.8 Å, O at 2.2 Å", "TiIr₃ ends, before relaxing and in one cell of its face, in TiIr, Ir₂ at 1.9 Å"], "other_endings": ["in the same DFT with TiIr₃ ending in Ir₂, TiIr at 1.9 Å, which ranks 1.04 J/m² behind: electron barrier 0.25 eV, hole barrier 2.96 eV, dipole −1.44 eV and work of separation 1.19 J/m², with a bare work function of 5.17 eV for TiIr₃ and Ir–O nearest across (its joined cell's furthest atom, of O, moved 0.14 Å; less sure, for charge in r²SCAN's own bands)"], "bonding": "shortest distance across 2.14 Å (Ir–O, the film's atom first); contacts within 1.17 times their covalent radii and 0.7 Å of both atoms' shortest: Ir–O 13.9 per nm² at 2.14–2.19 Å, Ti–O 13.9 per nm² at 2.17–2.20 Å", "structure": {"cell_A": [[3.687, 0.0, 0.0], [0.0, 3.901, 0.0], [0.0, 0.0, 44.8]], "symbols": "O Mo O O O O Mo O O Mo O O O O Mo O O Mo O O O O Mo O Ir Ir Ti Ir Ir Ir Ti Ir Ir Ir Ti Ir", "substrate_atoms": 24, "positions_from_the_learned_potential_A": [[0.92, 0.11, 6.88], [0.92, 0.28, 8.53], [0.92, 2.02, 8.75], [2.76, 3.89, 9.07], [0.92, 0.0, 10.91], [2.76, 1.88, 11.21], [2.76, 3.61, 11.44], [2.77, 3.77, 13.1], [0.92, 1.82, 13.7], [0.92, 1.65, 15.36], [0.92, 3.82, 15.59], [2.77, 1.95, 15.89], [0.92, 1.95, 17.72], [2.77, 0.08, 18.02], [2.77, 2.25, 18.25], [2.77, 2.08, 19.91], [0.92, 0.13, 20.51], [0.92, 0.29, 22.16], [0.92, 2.04, 22.41], [2.76, 0.01, 22.79], [0.92, 0.05, 24.56], [2.77, 1.86, 24.91], [2.77, 3.6, 24.9], [2.69, 3.84, 26.76], [0.14, 0.93, 37.89], [1.98, 2.89, 37.92], [1.98, 0.94, 36.04], [0.14, 2.89, 36.07], [0.14, 0.94, 34.1], [1.98, 2.89, 34.12], [1.98, 0.94, 32.2], [0.14, 2.89, 32.16], [0.12, 0.95, 30.22], [1.97, 2.9, 30.21], [2.0, 0.93, 28.33], [0.12, 2.86, 28.32]], "relaxed_positions_A": [[0.92, 0.11, 6.88], [0.92, 0.28, 8.53], [0.92, 2.02, 8.75], [2.76, 3.89, 9.07], [0.92, 0.0, 10.91], [2.76, 1.88, 11.21], [2.76, 3.61, 11.44], [2.77, 3.77, 13.1], [0.92, 1.82, 13.7], [0.92, 1.65, 15.36], [0.92, 3.82, 15.59], [2.77, 1.95, 15.89], [0.92, 1.95, 17.72], [2.77, 0.08, 18.02], [2.77, 2.25, 18.25], [2.77, 2.08, 19.91], [0.92, 0.13, 20.51], [0.91, 0.28, 22.17], [0.9, 2.06, 22.37], [2.75, 0.1, 22.83], [0.9, 0.07, 24.48], [2.74, 2.02, 25.1], [2.79, 3.93, 24.95], [2.04, 3.98, 26.77], [0.18, 2.0, 37.43], [2.02, 3.95, 37.47], [2.02, 2.0, 35.58], [0.17, 3.95, 35.61], [0.17, 2.0, 33.64], [2.02, 3.95, 33.66], [2.02, 2.0, 31.72], [0.17, 3.95, 31.71], [0.16, 2.0, 29.75], [2.01, 3.95, 29.72], [2.05, 2.01, 27.75], [0.17, 3.94, 27.89]], "largest_force_eV_per_A": 0.043}, "notes_on_the_results": {"warnings": ["The Fermi level has reached r²SCAN's own conduction band, whose carriers hold it back, so the barriers are less sure. The edges are read just behind the relaxed atoms."]}, "run_times": ["structure search with the learned potential PET-MAD and D3 (36 atoms): 84 s on 16 vCPUs (AMD EPYC).", "r²SCAN+rVV10 potentials and edges of a bulk crystal in our DFT code (16 atoms): 6 s on 16 vCPUs (AMD EPYC).", "HSE06 band edges of a bulk crystal in our DFT code (16 atoms): 13 s on 16 vCPUs (Intel Xeon).", "r²SCAN+rVV10 relaxation of a slab in our DFT code, 6 runs (12 to 36 atoms): 27 to 309 s each on 16 vCPUs (Intel Xeon).", "r²SCAN+rVV10 single point of a slab in our DFT code, 5 runs (12 to 36 atoms): 18 to 153 s each on 16 vCPUs (AMD EPYC, Intel Xeon)."]}